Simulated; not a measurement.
{"formula": "Ra3TiO5", "space_group": "I4/mcm", "property": "Bader charges", "method": {"name": "r²SCAN, with Bader's analysis of the density", "program": "our DFT code", "known_error": "In our tests on over 100 crystals, our DFT code's and VASP's mean charges of an element differed by 0.01 e in the median, and by about 0.3 e at most, in perchlorates, where our DFT code's match a calculation with all the electrons."}, "notes": ["Sites are numbered by element in the order of the structure's list, and are given only where an element's atoms differ by 0.05 e or more.", "A Bader charge is not an oxidation state: in a salt it's usually smaller, and in an alloy it also counts how the atoms share the space.", "Our own script averages the atoms' charges, and gives any maximum of the density on a bond between two like atoms of a non-metal or metalloid to those atoms.", "The values leave out spin–orbit coupling.", "The remaining notes are on the crystal's structure and ground state.", "Nearly all the compounds of Ra from which the hull is built are copies of like elements' compounds, so a missing competing phase is likelier than usual.", "In a wide-gap oxide of Ti, V, Nb, Ta, Mo or W, the gap in r²SCAN is typically 0 to 15% below the measured edge of absorption, by our tests."], "values": {"mean_charges_e": {"Ra": 1.59, "Ti": 2.13, "O": -1.38}, "charges_of_unlike_sites_e": {"O1": -1.51, "O2": -1.35}, "mean_basin_volumes_Å3": {"Ra": 27.1, "Ti": 8.1, "O": 16.5}}, "structure": {"cell": {"a": 7.548, "c": 12.074}, "sites": [["Ra", "4a", 0, 0, 0.25], ["Ra", "8h", 0.1813, 0.6813, 0], ["Ti", "4b", 0, 0.5, 0.25], ["O", "4c", 0, 0, 0], ["O", "16l", 0.1357, 0.6357, 0.3409]], "relaxed_in": "r²SCAN", "starting_structure": "a guess, made by putting other elements into another crystal's structure, with its cell estimated from like compounds, by learned potentials and a fit to DFT's volumes"}, "ground_state": {"method": "r²SCAN", "program": "our DFT code", "energy_above_hull_meV_per_atom": 0, "magnetic_order": "none"}, "run_times": {"this_property": ["Our DFT code, r²SCAN single point with Bader charges (18 atoms, 5×5×5 k-mesh): 41 s on 4 vCPUs (Intel Xeon)."]}}